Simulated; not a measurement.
{"property": "how strain changes a point defect's energies", "host": "diamond", "formula": "C", "defect": "As on a site of C paired with N on a site of C", "symbol": "As_C–N_C", "method": "Plane-wave PAW DFT, in a supercell of 256 sites with one k-point away from Γ, Gaussian smearing of 0.01 eV and no symmetry, at 0 K and without vibrations, dispersion or spin–orbit coupling. Each charge starts from its own lowest site, structure and spin, which a search of many sites, rebonded shapes and random moves had found in r²SCAN and HSE06, without strain and with an older build. HSE06 relaxed the atoms to 0.005 eV/Å without strain, and to 0.01 at each strain of the series. DD-r²SCAN and r²SCAN each moved the atoms again, without strain. Each method has its own lattice and elastic constants, and its cutoff's middle is 510 eV in HSE06, 570 eV in DD-r²SCAN and 570 eV in r²SCAN. DD-r²SCAN is a dielectric-dependent global hybrid on r²SCAN, whose 17.3% of exact exchange is the inverse of r²SCAN's optical permittivity. G₀W₀ gives only the slope of the host's gap, on r²SCAN's orbitals and lattice and among 6×6×6 k-points. Each relaxed cell was searched for lower electronic states, with an open shell's net spin held. A strained one starts from the unstrained structure and magnetic order, so another form may come lower under strain. Dipoles come from the stress less the perfect supercell's, averaged over the defect's own symmetry. Charged formation energies have Kumagai and Oba's correction, with r²SCAN's static permittivity and its slope in the strain. Their dipoles take the band edge's own slope, in place of the program's estimated offset.", "known_error": "Against measurements, and as a share of their mean size, HSE06 missed the volumes of 12 dopants in Si, Ge, GaAs and diamond by 20% on average, the pressure shifts of 16 levels in Si, Ge, GaAs and InP by 19%, and the traceless dipoles of 6 defects in Si and diamond by 26%, with every clear sign right. Most of those levels' shifts are largely the band's own. No other host was checked, and so no oxide or nitride.", "definitions": "Strain and stress are positive in tension. The conventional cell's a lies along x and its b in the plane of x and y, and tensors are listed as xx, yy, zz, yz, xz and xy. The elastic dipole is minus the formation energy's slope in the strain, with the atoms' chemical potentials fixed. The relaxation volume is that energy's slope in the pressure, where 1 Å³ is 6.24 meV/GPa. It's the crystal's change of volume at a fixed number of sites. An atom's listed neighbours are only its nearest, and may leave out bonds that are over about a tenth longer. A charged defect's values depend on where its electrons go, and have the Fermi level tied to the valence band's top unless they name the conduction band. Where a strain splits either edge, dipoles and slopes take its mean, while the series takes the highest valence state and the lowest conduction one. Under biaxial strain the crystal is a film on the named plane with a free face, and under uniaxial stress a bar along the named direction with free sides, both by linear elasticity. Slopes are for the printed orientation under each equivalent plane or direction. The series takes at each sign the one that lowers the energy most, as if the defect could turn. Each charge is oriented and turned by itself, so the difference of two charges' printed slopes needn't be a level's.", "notes": ["At the charge +2: In the search this pair lay above its separated parts at every Fermi level, so it isn't bound, and would last only while they can't move."], "host_crystal": {"space_group": "Fd-3m", "a_b_c_Å": {"HSE06": [3.546, 3.546, 3.546], "DD-r²SCAN": [3.546, 3.546, 3.546], "r²SCAN": [3.56, 3.56, 3.56]}, "volume_per_atom_Å3": {"HSE06": 5.57, "DD-r²SCAN": 5.57, "r²SCAN": 5.64}, "bulk_modulus_GPa": {"HSE06": 470, "DD-r²SCAN": 471, "r²SCAN": 451}, "elastic_constants_in_HSE06_GPa": {"C11": 1138, "C12": 137, "C44": 609}, "band_gap_eV": {"HSE06": 5.33, "DD-r²SCAN": 5.62, "r²SCAN": 4.36}, "gap_under_pressure_meV_per_GPa": {"HSE06": 5.3, "DD-r²SCAN": 5.5, "r²SCAN": 5.2, "G₀W₀": 6.2}, "dipole_to_add_per_unit_charge_for_the_conduction_band_in_HSE06_eV": [2.5, 2.5, 2.5, 0.0, 0.0, 0.0]}, "states": [{"charge": 2, "net_spin_μB": 0, "structure_in_HSE06": {"point_group_within_0.04_Å": "3m", "in_words": "One As has 3 C at 1.75 Å and 1 N at 1.77 Å, and lies on a site of C, which in the perfect crystal has 4 neighbours at a mean 1.53 Å. One N has 3 C at 1.53 Å and 1 As at 1.77 Å, and lies 0.20 Å from a site of C, which in the perfect crystal has 4 neighbours at a mean 1.53 Å.", "nearest_atoms_Å": ["As -0.51 0.51 -0.51", "N 0.51 -0.51 0.51", "C 1.33 -1.33 -0.49", "C -0.49 -1.33 1.33", "C 1.33 0.49 1.33", "C 0.54 1.50 -1.50", "C -1.50 -0.54 -1.50", "C -1.50 1.50 0.54"]}, "Bader_charges_and_volumes_in_HSE06": "As +1.89 e and 7.6 Å³; N -1.17 e and 7.2 Å³", "elastic_dipole_eV": {"HSE06": [31.2, 31.2, 31.2, 1.0, -1.0, 1.0], "DD-r²SCAN": [31.5, 31.5, 31.5, 1.1, -1.1, 1.1], "r²SCAN": [31.1, 31.1, 31.1, 1.1, -1.1, 1.1]}, "relaxation_volume_Å3": {"HSE06": 10.6, "DD-r²SCAN": 10.7, "r²SCAN": 11.1}, "relaxation_volume_with_the_Fermi_level_at_the_conduction_band_Å3": {"HSE06": 12.3, "DD-r²SCAN": 12.4, "r²SCAN": 12.7}, "slopes_of_the_formation_energy": {"meV_per_%_of_biaxial_strain": {"(0 0 1), (0 1 0), (1 0 0)": {"HSE06": -549, "DD-r²SCAN": -560, "r²SCAN": -556}}, "meV_per_%_of_strain_under_uniaxial_stress": {"[1 1 0], [1 0 -1], [0 1 1]": {"HSE06": -282, "DD-r²SCAN": -288, "r²SCAN": -285}, "[1 -1 0], [1 0 1], [0 1 -1]": {"HSE06": -261, "DD-r²SCAN": -266, "r²SCAN": -263}}}}, {"charge": 1, "net_spin_μB": 1, "structure_in_HSE06": {"point_group_within_0.04_Å": "m", "in_words": "One As has 1 N at 1.70 Å and 3 C at 1.76 to 1.77 Å, and lies on a site of C, which in the perfect crystal has 4 neighbours at a mean 1.53 Å. One N has 2 C at 1.44 Å and 1 As at 1.70 Å, and lies 0.33 Å from a site of C, which in the perfect crystal has 4 neighbours at a mean 1.53 Å. The largest moments, in μB, are 0.46 on C and 0.16 on N.", "nearest_atoms_Å": ["As -0.43 0.60 -0.43", "N 0.43 -0.60 0.43", "C 1.33 -1.26 -0.47", "C -0.47 -1.26 1.33", "C 0.58 1.62 -1.45", "C -1.45 1.62 0.58", "C -1.47 -0.39 -1.47", "C 1.47 0.81 1.47"]}, "Bader_charges_and_volumes_in_HSE06": "As +1.96 e and 7.5 Å³; N -1.31 e and 7.5 Å³", "elastic_dipole_eV": {"HSE06": [32.2, 43.6, 32.2, 9.2, 1.8, 9.2], "DD-r²SCAN": [32.6, 43.9, 32.6, 9.4, 2.2, 9.4], "r²SCAN": [31.9, 43.0, 31.9, 9.2, 2.1, 9.2]}, "relaxation_volume_Å3": {"HSE06": 12.3, "DD-r²SCAN": 12.4, "r²SCAN": 12.6}, "relaxation_volume_with_the_Fermi_level_at_the_conduction_band_Å3": {"HSE06": 13.1, "DD-r²SCAN": 13.2, "r²SCAN": 13.5}, "slopes_of_the_formation_energy": {"meV_per_%_of_biaxial_strain": {"(0 0 1), (1 0 0)": {"HSE06": -681, "DD-r²SCAN": -692, "r²SCAN": -680}, "(0 1 0)": {"HSE06": -539, "DD-r²SCAN": -554, "r²SCAN": -545}}, "meV_per_%_of_strain_under_uniaxial_stress": {"[1 1 0], [0 1 1]": {"HSE06": -430, "DD-r²SCAN": -438, "r²SCAN": -429}, "[1 -1 0], [0 1 -1]": {"HSE06": -244, "DD-r²SCAN": -247, "r²SCAN": -242}, "[1 0 -1]": {"HSE06": -248, "DD-r²SCAN": -253, "r²SCAN": -248}, "[1 0 1]": {"HSE06": -285, "DD-r²SCAN": -296, "r²SCAN": -290}}}}, {"charge": 0, "net_spin_μB": 0, "structure_in_HSE06": {"point_group_within_0.04_Å": "m", "in_words": "One As has 1 N at 1.69 Å and 3 C at 1.78 to 1.89 Å, and lies 0.32 Å from a site of C, which in the perfect crystal has 4 neighbours at a mean 1.53 Å. One N has 2 C at 1.37 Å and 1 As at 1.69 Å, and lies 0.59 Å from a site of C, which in the perfect crystal has 4 neighbours at a mean 1.53 Å.", "nearest_atoms_Å": ["As -0.30 0.72 -0.30", "N 0.30 -0.72 0.30", "C 1.25 -1.22 -0.56", "C -0.56 -1.22 1.25", "C 0.51 1.75 -1.51", "C -1.51 1.75 0.51", "C -1.46 -0.23 -1.46"]}, "Bader_charges_and_volumes_in_HSE06": "As +1.95 e and 7.4 Å³; N -1.51 e and 7.2 Å³", "elastic_dipole_eV": {"HSE06": [24.1, 59.2, 24.1, 12.0, -8.3, 12.0], "DD-r²SCAN": [24.2, 60.1, 24.2, 12.4, -8.3, 12.4], "r²SCAN": [23.9, 59.0, 23.9, 11.9, -7.9, 11.9]}, "relaxation_volume_Å3": {"HSE06": 12.2, "DD-r²SCAN": 12.3, "r²SCAN": 12.6}, "slopes_of_the_formation_energy": {"meV_per_%_of_biaxial_strain": {"(0 0 1), (1 0 0)": {"HSE06": -775, "DD-r²SCAN": -790, "r²SCAN": -777}, "(0 1 0)": {"HSE06": -340, "DD-r²SCAN": -351, "r²SCAN": -351}}, "meV_per_%_of_strain_under_uniaxial_stress": {"[1 1 0], [0 1 1]": {"HSE06": -505, "DD-r²SCAN": -516, "r²SCAN": -504}, "[1 -1 0], [0 1 -1]": {"HSE06": -262, "DD-r²SCAN": -266, "r²SCAN": -263}, "[1 0 -1]": {"HSE06": -252, "DD-r²SCAN": -258, "r²SCAN": -253}, "[1 0 1]": {"HSE06": -85, "DD-r²SCAN": -90, "r²SCAN": -93}}}}], "levels": [{"transition": "(+2/+1)", "above_the_valence_band_eV": {"HSE06": 2.36, "DD-r²SCAN": 2.33, "r²SCAN": 1.68}, "growth_of_its_distance_from_the_valence_band_meV_per_GPa": {"HSE06": 10, "DD-r²SCAN": 10, "r²SCAN": 10}, "growth_of_its_distance_from_the_conduction_band_meV_per_GPa": {"HSE06": -5, "DD-r²SCAN": -5, "r²SCAN": -5}}, {"transition": "(+1/0)", "above_the_valence_band_eV": {"HSE06": 2.91, "DD-r²SCAN": 3.15, "r²SCAN": 2.45}, "growth_of_its_distance_from_the_valence_band_meV_per_GPa": {"HSE06": 0, "DD-r²SCAN": 0, "r²SCAN": 0}, "growth_of_its_distance_from_the_conduction_band_meV_per_GPa": {"HSE06": 6, "DD-r²SCAN": 6, "r²SCAN": 5}}], "agreement_of_the_methods": "Each of the defect's volumes and slopes has 3 methods. Of the 23 that aren't close to zero, they agree on every sign, and their range is a median 3% of the largest size. They agree on the order of the charges' volumes.", "series_in_HSE06": {"hydrostatic_pressure": {"volume_change_%": [-1.5, 0.0, 1.5], "pressure_GPa": [7.27, 0.0, -6.85], "band_gap_eV": [5.366, 5.328, 5.291], "charge_+2": {"change_in_formation_energy_meV": [474, 0, -461], "the_same_at_the_conduction_band_meV": [550, 0, -535], "mean_distance_from_As_to_its_3_nearest_C_Å": [1.747, 1.755, 1.762], "mean_distance_from_N_to_its_3_nearest_C_Å": [1.521, 1.53, 1.539]}, "charge_+1": {"change_in_formation_energy_meV": [546, 0, -533], "the_same_at_the_conduction_band_meV": [584, 0, -570], "mean_distance_from_As_to_its_1_nearest_N_Å": [1.694, 1.7, 1.706], "mean_distance_from_N_to_its_2_nearest_C_Å": [1.429, 1.435, 1.441]}, "charge_0": {"change_in_formation_energy_meV": [543, 0, -531], "mean_distance_from_As_to_its_1_nearest_N_Å": [1.681, 1.687, 1.693], "mean_distance_from_N_to_its_2_nearest_C_Å": [1.368, 1.373, 1.378]}, "(+2/+1)_above_the_valence_band_eV": [2.428, 2.355, 2.283], "(+1/0)_above_the_valence_band_eV": [2.907, 2.91, 2.913]}, "biaxial_strain_on_(0 0 1)_unless_another_is_named": {"strain_%": [-2.0, -1.0, 0.0, 1.0, 2.0], "stress_GPa": [-26.73, -12.88, 0.0, 11.97, 23.08], "volume_change_per_unit_strain": 1.76, "band_gap_eV": [5.069, 5.2, 5.328, 4.952, 4.591], "rise_of_the_valence_top_beyond_its_mean_slope_meV": [146, 69, 0, 130, 254], "what_spin–orbit_coupling_would_add_to_that_rise_meV": [0, 0, 0, -5, -5], "charge_+2": {"change_in_formation_energy_meV": [1405, 691, 0, -285, -571], "the_same_at_the_conduction_band_meV": [887, 435, 0, -1037, -2045], "mean_distance_from_As_to_its_3_nearest_C_Å": [1.737, 1.746, 1.755, 1.764, 1.773], "mean_distance_from_N_to_its_3_nearest_C_Å": [1.51, 1.52, 1.53, 1.54, 1.55]}, "charge_+1": {"plane": ["(0 1 0)", "(0 1 0)", null, "(0 0 1)", "(0 0 1)"], "change_in_formation_energy_meV": [1215, 606, 0, -548, -1094], "the_same_at_the_conduction_band_meV": [956, 478, 0, -924, -1831], "mean_distance_from_As_to_its_1_nearest_N_Å": [1.692, 1.696, 1.7, 1.708, 1.717], "mean_distance_from_N_to_its_2_nearest_C_Å": [1.413, 1.424, 1.435, 1.44, 1.445]}, "charge_0": {"plane": ["(0 1 0)", "(0 1 0)", null, "(0 0 1)", "(0 0 1)"], "change_in_formation_energy_meV": [666, 336, 0, -769, -1525], "mean_distance_from_As_to_its_1_nearest_N_Å": [1.682, 1.684, 1.687, 1.696, 1.706], "mean_distance_from_N_to_its_2_nearest_C_Å": [1.357, 1.365, 1.373, 1.378, 1.382]}, "(+2/+1)_above_the_valence_band_eV": [2.165, 2.27, 2.355, 2.092, 1.832], "(+1/0)_above_the_valence_band_eV": [2.362, 2.64, 2.91, 2.689, 2.48]}, "uniaxial_stress_along_[1 1 0]_unless_another_is_named": {"strain_%": [-1.0, 0.0, 1.0], "stress_GPa": [-12.67, 0.0, 11.93], "volume_change_per_unit_strain": 0.87, "band_gap_eV": [5.247, 5.328, 5.13], "rise_of_the_valence_top_beyond_its_mean_slope_meV": [52, 0, 63], "what_spin–orbit_coupling_would_add_to_that_rise_meV": [-4, 0, -4], "charge_+2": {"direction": ["[1 -1 0]", null, "[1 1 0]"], "change_in_formation_energy_meV": [366, 0, -155], "the_same_at_the_conduction_band_meV": [204, 0, -551], "mean_distance_from_As_to_its_3_nearest_C_Å": [1.751, 1.755, 1.76], "mean_distance_from_N_to_its_3_nearest_C_Å": [1.527, 1.53, 1.537]}, "charge_+1": {"direction": ["[1 -1 0]", null, "[1 1 0]"], "change_in_formation_energy_meV": [298, 0, -369], "the_same_at_the_conduction_band_meV": [216, 0, -567], "mean_distance_from_As_to_its_1_nearest_N_Å": [1.694, 1.7, 1.702], "mean_distance_from_N_to_its_2_nearest_C_Å": [1.432, 1.435, 1.437]}, "charge_0": {"direction": ["[1 0 1]", null, "[1 1 0]"], "change_in_formation_energy_meV": [78, 0, -508], "mean_distance_from_As_to_its_1_nearest_N_Å": [1.686, 1.687, 1.688], "mean_distance_from_N_to_its_2_nearest_C_Å": [1.372, 1.373, 1.376]}, "(+2/+1)_above_the_valence_band_eV": [2.287, 2.355, 2.141], "(+1/0)_above_the_valence_band_eV": [2.691, 2.91, 2.771]}}, "run_times": ["HSE06 relaxation and search for lower states of the perfect supercell, in the DFT code (256 atoms): 982 s on 8 vCPUs (AMD EPYC).", "HSE06 relaxation and search for lower states, in the DFT code, 3 runs (256 atoms): 28 to 32 s each on one H100.", "HSE06 relaxations and searches for lower states under strain of the perfect supercell, in the DFT code, 5 runs (256 atoms): 34 to 77 s each on one H200.", "HSE06 relaxations and searches for lower states under strain, in the DFT code, 3 runs (256 atoms): 185 to 219 s each on one H100.", "HSE06 relaxations and searches for lower states under strain of the perfect supercell, in the DFT code (256 atoms): 67 s on one H100.", "DD-r²SCAN relaxation and search for lower states of the perfect supercell, in the DFT code (256 atoms): 31 s on one H200.", "DD-r²SCAN relaxation and search for lower states, in the DFT code, 3 runs (256 atoms): 33 to 40 s each on one H100.", "r²SCAN relaxation and search for lower states of the perfect supercell, in the DFT code (256 atoms): 198 s on 8 vCPUs (AMD EPYC).", "r²SCAN relaxation and search for lower states, in the DFT code, 3 runs (256 atoms): 177 to 1,448 s each on 8 vCPUs (Intel Xeon)."]}